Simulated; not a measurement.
{"subject": "Diffusion of S along the Σ9 (221)[1-10] symmetric tilt boundary of Ir (fcc)", "series": ["Solutes and the host's own atoms diffusing along the Σ9 (221)[1-10] symmetric tilt boundary of Ir (fcc), in which the moving element changes", "Diffusion of S along grain boundaries of Ir (fcc), in which the boundary changes", "Diffusion of S along the Σ9 (221)[1-10] symmetric tilt boundary of metals, in which the host changes"], "method": "Plane-wave PAW r²SCAN, at a cutoff of 570 eV, with no spin–orbit coupling, zero-point energy, tunnelling or entropy. The periodic cell has 152 sites and one defect, 9.8 Å from its images. Its size is fixed, as are the atoms at its second boundary, 12.5 Å away. The perfect crystal's cell has 108 sites, and meshes that are about as dense. A learned potential proposed the defect's forms and the hops between them, some of several atoms at once, within about 4.5 Å of the boundary. An optimiser of ours then relaxed on r²SCAN's forces the forms that might be lowest, and the forms and saddles of the lowest routes, aiming at 0.03 eV/Å, on 4 k-points and with a Gaussian smearing of 0.25 eV. Those runs had no spin. It passed by those of the host's hops that the potential, corrected by the case's DFT results, put about 0.3 eV or more under their route's top. Hops in which atoms pass from site to site in a ring round the cell were left out. Each relaxed hop was traced from end to end, in steps that move no atom by more than about 1 Å, so a short one may have no points but its ends and its top. No frequencies were calculated. Each energy is a single point on 28 k-points, with a search for lower electronic states, extrapolated from a smearing of 0.15 eV. There the program solves a few k-points and interpolates to the rest, and the search's trials take a coarser mesh. The other methods are such single points on r²SCAN's deciding structures, on 28 k-points, scaled to their own volume of Ir: PBEsol (330 eV, lengths × 0.9959) and RPBE (330 eV, lengths × 1.011). Lengths, charges and moments are r²SCAN's. A route is a chain of hops that carries S on without end, at least partly along the named direction, and its migration barrier is its highest point over that defect's lowest form. A guest and its vacancy or extra atom travel together, within about half the cell's width, so routes on which they part are left out. Each activation energy counts from the lowest state in its own cell, so where the boundary binds the mover it can have a higher one than the crystal and still carry more. An activation energy adds the cost of forming that defect from the lowest state of S in the same cell, with the host's atoms taken from or given to the perfect crystal.", "known_errors": "In random cases without a gap, a second search, twice as hard and on another potential, changed the easiest direction's value by 0.03 eV on average (2% of the mean value), and by over 0.1 eV in 4 of 32, and the other direction's by 0.02 eV on average (1% of the mean value), and by over 0.1 eV in 3 of 32. In tests, mostly of metals' grain boundaries, a new search in a cell of about twice the area changed the easiest direction's value by 0.15 eV on average (8% of the mean value), and by over 0.1 eV in 7 of 12, and the other direction's by 0.13 eV on average (6% of the mean value), and by over 0.1 eV in 3 of 11. One ordered boundary or interface at 0 K isn't a real one, which is more disordered and has many routes.", "lab_check": "This sort missed its lab check, of activation energies in metals. Differences between guests in one metal were off by 0.41 eV, or 148% of their measured size. Differences between metals' self-diffusion were off by 0.50 eV, or 54% of their measured size. Most guests' measurements are of the triple product, which includes segregation, and were compared with the route's top over the guest in the perfect crystal. The median of three of our higher-energy boundaries stood for a polycrystal. Each was taken in its easiest direction, though a real polycrystal needs the harder ones too.", "clean_boundary": {"method": "r²SCAN", "crystal": "fcc", "sigma": 9, "disorientation_deg": 38.94, "energy_J_m2": 1.286, "excess_volume_A": 0.3, "work_of_separation_J_m2": 4.45, "roomiest_hole_radius_A": 2.12, "roomiest_hole_radius_in_the_bulk_A": 1.92, "repeat_in_coincidence_cells": 1, "found_by": "A search of 1,811 trials on interatomic potentials, ranked by the learned PET-MAD, varied the grains' slide, the boundary's number of atoms and its repeat, at the crystal's composition. r²SCAN relaxed the lowest candidates, and this is the lowest of those that ended soundly, or the simplest that ties with it."}, "in_the_perfect_crystal": [{"defect": "S on a site", "searched": {"PET-MAD": {"starts": 5, "forms": 2}, "r²SCAN": {"forms": 2}}, "forms": [{"form": "A", "S": {"neighbours_A": {"Ir": [2.34, 2.34, 2.35, 2.35]}, "next_atom_beyond_those_A": 2.83, "Voronoi_volume_A3": 14.2, "from_the_nearest_Ir_site_A": 0.62, "Bader_charge_e": -0.19}, "over_the_lowest_form_eV": {"r²SCAN": 0.0}}, {"form": "B", "S": {"neighbours_A": {"Ir": [2.3, 2.31, 2.31]}, "next_atom_beyond_those_A": 2.79, "Voronoi_volume_A3": 14.3, "from_the_nearest_Ir_site_A": 0.58, "Bader_charge_e": -0.17}, "over_the_lowest_form_eV": {"r²SCAN": 0.07}}], "lowest_form_over_the_lowest_state_of_S_here_eV": {"r²SCAN": 0.0, "PBEsol": 0.0, "RPBE": 0.0}}, {"defect": "S in place of Ir, with one Ir vacancy", "searched": {"PET-MAD": {"starts": 20, "forms": 9, "paths": 128}, "r²SCAN": {"forms": 2, "paths": 5, "further_tops_looked_at": 1}}, "forms": [{"form": "A", "S": {"neighbours_A": {"Ir": [2.35, 2.35, 2.35, 2.35]}, "next_atom_beyond_those_A": 2.92, "Voronoi_volume_A3": 16.8, "from_the_nearest_Ir_site_A": 0.96, "Bader_charge_e": -0.24}, "emptiest_Ir_site_before_it_was_emptied": {"neighbours_A": {"Ir": [2.72, 2.72, 2.72, 2.72, 2.72, 2.72, 2.72, 2.72, 2.72, 2.72, 2.72, 2.72]}, "next_atom_beyond_those_A": 3.84, "Voronoi_volume_A3": 14.2}, "nearest_atom_to_that_site_now_A": 1.76, "S_to_that_A": 1.76, "over_the_lowest_form_eV": {"r²SCAN": 0.0}}, {"form": "B", "S": {"neighbours_A": {"Ir": [2.27, 2.27, 2.5, 2.5]}, "next_atom_beyond_those_A": 2.82, "Voronoi_volume_A3": 15.8, "from_the_nearest_Ir_site_A": 0.6, "Bader_charge_e": -0.19}, "emptiest_Ir_site_before_it_was_emptied": {"neighbours_A": {"Ir": [2.72, 2.72, 2.72, 2.72, 2.72, 2.72, 2.72, 2.72, 2.72, 2.72, 2.72, 2.72]}, "next_atom_beyond_those_A": 3.84, "Voronoi_volume_A3": 14.2}, "nearest_atom_to_that_site_now_A": 2.52, "S_to_that_A": 2.52, "over_the_lowest_form_eV": {"r²SCAN": 0.45}}], "lowest_form_over_the_lowest_state_of_S_here_eV": {"r²SCAN": 0.74, "PBEsol": 1.05, "RPBE": 0.8}, "main_hops": [{"hop": 1, "between_forms": ["B", "A"], "atoms_that_move_A": [["Ir", 2.68]], "Ir_at_the_top": {"neighbours_A": {"S": [2.28], "Ir": [2.53, 2.57, 2.59, 2.8, 2.84, 2.86]}, "next_atom_beyond_those_A": 3.28, "Voronoi_volume_A3": 17.6, "Bader_charge_e": 0.11}, "top_over_its_two_ends_eV": {"r²SCAN": [1.52, 1.97]}, "top_over_the_lowest_form_eV": {"r²SCAN": 1.97}}], "lowest_route_in_any_direction": {"hops_in_a_repeat": 7, "repeat_A": 2.72, "highest_hop": 1, "migration_barrier_eV": {"r²SCAN": 1.97, "PBEsol": 1.97, "RPBE": 1.83}}}, {"defect": "S as an interstitial, or on a site beside an interstitial Ir atom", "not_calculated": "The learned potential put this defect's forms, and any routes that it found, over 1 eV above another's."}], "at_the_boundary": [{"defect": "S on a site", "searched": {"PET-MAD": {"starts": 23, "forms": 10}, "r²SCAN": {"forms": 1}}, "forms": [{"form": "A", "S": {"height_A": 0.13, "neighbours_A": {"Ir": [2.28, 2.28, 2.29, 2.33]}, "next_atom_beyond_those_A": 3.03, "Voronoi_volume_A3": 15.7, "from_the_nearest_Ir_site_A": 1.12, "Bader_charge_e": -0.21}, "over_the_lowest_form_eV": {"r²SCAN": 0.0}}], "lowest_form_over_the_lowest_state_of_S_here_eV": {"r²SCAN": 0.0, "PBEsol": 0.0, "RPBE": 0.0}}, {"defect": "S in place of Ir, with one Ir vacancy", "searched": {"PET-MAD": {"starts": 176, "forms": 212, "paths": 957}, "r²SCAN": {"forms": 20, "paths": 19, "further_tops_looked_at": 22}}, "forms": [{"form": "A", "S": {"height_A": 0.63, "neighbours_A": {"Ir": [2.32, 2.32, 2.33, 2.35]}, "next_atom_beyond_those_A": 2.92, "Voronoi_volume_A3": 17.6, "from_the_nearest_Ir_site_A": 1.49, "Bader_charge_e": -0.26}, "emptiest_Ir_site_before_it_was_emptied": {"height_A": 1.17, "neighbours_A": {"Ir": [2.56, 2.64, 2.64, 2.68, 2.68, 2.68, 2.72, 2.72, 2.76, 2.76]}, "next_atom_beyond_those_A": 3.37, "Voronoi_volume_A3": 15.4}, "nearest_atom_to_that_site_now_A": 1.49, "S_to_that_A": 1.49, "over_the_lowest_form_eV": {"r²SCAN": 0.0}}, {"form": "B", "S": {"height_A": 0.35, "neighbours_A": {"Ir": [2.28, 2.33, 2.33, 2.34, 2.35]}, "next_atom_beyond_those_A": 3.27, "Voronoi_volume_A3": 15.9, "from_the_nearest_Ir_site_A": 1.48, "Bader_charge_e": -0.28}, "emptiest_Ir_site_before_it_was_emptied": {"height_A": 0.55, "neighbours_A": {"Ir": [2.56, 2.64, 2.64, 2.65, 2.68, 2.68, 2.7, 2.7, 2.72, 2.72]}, "next_atom_beyond_those_A": 3.73, "Voronoi_volume_A3": 14.9}, "nearest_atom_to_that_site_now_A": 1.48, "S_to_that_A": 1.48, "over_the_lowest_form_eV": {"r²SCAN": 0.57}}, {"form": "C", "S": {"height_A": 0.76, "neighbours_A": {"Ir": [2.27, 2.27, 2.28, 2.28]}, "next_atom_beyond_those_A": 2.73, "Voronoi_volume_A3": 13.6, "from_the_nearest_Ir_site_A": 0.65, "Bader_charge_e": -0.27}, "emptiest_Ir_site_before_it_was_emptied": {"height_A": 1.17, "neighbours_A": {"Ir": [2.56, 2.64, 2.64, 2.68, 2.68, 2.68, 2.72, 2.72, 2.76, 2.76]}, "next_atom_beyond_those_A": 3.37, "Voronoi_volume_A3": 15.4}, "nearest_atom_to_that_site_now_A": 1.72, "S_to_that_A": 3.14, "host_atoms_well_off_their_sites": 1, "over_the_lowest_form_eV": {"r²SCAN": 0.73}}, {"form": "D", "S": {"height_A": 0.91, "neighbours_A": {"Ir": [2.23, 2.34, 2.41, 2.43, 2.48]}, "next_atom_beyond_those_A": 3.12, "Voronoi_volume_A3": 15.8, "from_the_nearest_Ir_site_A": 1.19, "Bader_charge_e": -0.27}, "emptiest_Ir_site_before_it_was_emptied": {"height_A": 1.17, "neighbours_A": {"Ir": [2.56, 2.64, 2.64, 2.68, 2.68, 2.68, 2.72, 2.72, 2.76, 2.76]}, "next_atom_beyond_those_A": 3.37, "Voronoi_volume_A3": 15.4}, "nearest_atom_to_that_site_now_A": 1.43, "S_to_that_A": 1.59, "host_atoms_well_off_their_sites": 1, "over_the_lowest_form_eV": {"r²SCAN": 0.84}}, {"form": "E", "S": {"height_A": 0.15, "neighbours_A": {"Ir": [2.28, 2.29, 2.3, 2.35]}, "next_atom_beyond_those_A": 2.97, "Voronoi_volume_A3": 15.8, "from_the_nearest_Ir_site_A": 1.1, "Bader_charge_e": -0.19}, "emptiest_Ir_site_before_it_was_emptied": {"height_A": 1.17, "neighbours_A": {"Ir": [2.56, 2.64, 2.64, 2.68, 2.68, 2.68, 2.72, 2.72, 2.76, 2.76]}, "next_atom_beyond_those_A": 3.37, "Voronoi_volume_A3": 15.4}, "nearest_atom_to_that_site_now_A": 2.53, "S_to_that_A": 4.87, "over_the_lowest_form_eV": {"r²SCAN": 0.9}}, {"form": "F", "S": {"height_A": 0.77, "neighbours_A": {"Ir": [2.25, 2.27, 2.28]}, "next_atom_beyond_those_A": 2.76, "Voronoi_volume_A3": 15.4, "from_the_nearest_Ir_site_A": 0.73, "Bader_charge_e": -0.24}, "emptiest_Ir_site_before_it_was_emptied": {"height_A": 1.17, "neighbours_A": {"Ir": [2.56, 2.64, 2.64, 2.68, 2.68, 2.68, 2.72, 2.72, 2.76, 2.76]}, "next_atom_beyond_those_A": 3.37, "Voronoi_volume_A3": 15.4}, "nearest_atom_to_that_site_now_A": 2.51, "S_to_that_A": 5.03, "over_the_lowest_form_eV": {"r²SCAN": 1.23}}, {"form": "G", "S": {"height_A": 0.75, "neighbours_A": {"Ir": [2.24, 2.25, 2.28, 2.3]}, "next_atom_beyond_those_A": 2.78, "Voronoi_volume_A3": 13.9, "from_the_nearest_Ir_site_A": 0.73, "Bader_charge_e": -0.25}, "emptiest_Ir_site_before_it_was_emptied": {"height_A": 1.17, "neighbours_A": {"Ir": [2.56, 2.64, 2.64, 2.68, 2.68, 2.68, 2.72, 2.72, 2.76, 2.76]}, "next_atom_beyond_those_A": 3.37, "Voronoi_volume_A3": 15.4}, "nearest_atom_to_that_site_now_A": 2.38, "S_to_that_A": 5.03, "host_atoms_well_off_their_sites": 1, "over_the_lowest_form_eV": {"r²SCAN": 1.34}}], "lowest_form_over_the_lowest_state_of_S_here_eV": {"r²SCAN": 0.56, "PBEsol": 0.76, "RPBE": 0.53}, "main_hops": [{"hop": 1, "between_forms": ["one that isn't listed", "one that isn't listed"], "atoms_that_move_A": [["Ir", 2.6], ["S", 0.93]], "S_at_the_top": {"height_A": 0.14, "neighbours_A": {"Ir": [2.31, 2.33, 2.36, 2.4, 2.64]}, "next_atom_beyond_those_A": 3.02, "Voronoi_volume_A3": 16.8, "Bader_charge_e": -0.22}, "top_over_the_lowest_form_eV": {"r²SCAN": 1.93}}, {"hop": 2, "between_forms": ["D", "E"], "atoms_that_move_A": [["Ir", 2.44], ["S", 1.45], ["Ir", 1.42]], "S_at_the_top": {"height_A": 0.98, "neighbours_A": {"Ir": [2.25, 2.35, 2.41, 2.44, 2.51]}, "next_atom_beyond_those_A": 2.97, "Voronoi_volume_A3": 15.5, "Bader_charge_e": -0.24}, "top_over_its_two_ends_eV": {"r²SCAN": [1.16, 1.1]}, "top_over_the_lowest_form_eV": {"r²SCAN": 2.0}}, {"hop": 3, "between_forms": ["B", "F"], "atoms_that_move_A": [["Ir", 2.39], ["S", 1.46]], "S_at_the_top": {"height_A": 0.31, "neighbours_A": {"Ir": [2.24, 2.24, 2.27, 2.38, 2.41]}, "next_atom_beyond_those_A": 3.26, "Voronoi_volume_A3": 15.6, "Bader_charge_e": -0.25}, "top_over_its_two_ends_eV": {"r²SCAN": [1.45, 0.78]}, "top_over_the_lowest_form_eV": {"r²SCAN": 2.01}}, {"hop": 4, "between_forms": ["C", "G"], "atoms_that_move_A": [["Ir", 2.39]], "Ir_at_the_top": {"height_A": 0.74, "neighbours_A": {"Ir": [2.44, 2.48, 2.64, 2.66, 2.86, 2.97, 3.07]}, "next_atom_beyond_those_A": 3.12, "Voronoi_volume_A3": 17.8, "Bader_charge_e": 0.09}, "top_over_its_two_ends_eV": {"r²SCAN": [1.33, 0.72]}, "top_over_the_lowest_form_eV": {"r²SCAN": 2.06}}], "lowest_route_along_[1-10]": {"hops_in_a_repeat": 9, "repeat_A": {"[1-10]": 2.72, "[11-4]": 0.0}, "highest_hop": 2, "migration_barrier_eV": {"r²SCAN": 2.0, "PBEsol": 2.03, "RPBE": 1.81}}, "lowest_route_along_[11-4]": {"hops_in_a_repeat": 26, "repeat_A": {"[1-10]": 0.0, "[11-4]": 8.16}, "highest_hop": 4, "migration_barrier_eV": {"r²SCAN": 2.06, "PBEsol": 2.13, "RPBE": 1.94}}}, {"defect": "S as an interstitial, or on a site beside an interstitial Ir atom", "searched": {"PET-MAD": {"starts": 146, "forms": 40, "paths": 804}, "r²SCAN": {"forms": 6, "paths": 7, "further_tops_looked_at": 6}}, "forms": [{"form": "A", "S": {"height_A": 0.47, "neighbours_A": {"Ir": [2.21, 2.26, 2.26, 2.27, 2.37, 2.38, 2.79, 2.79]}, "next_atom_beyond_those_A": 3.44, "Voronoi_volume_A3": 11.8, "from_the_nearest_Ir_site_A": 2.04, "Bader_charge_e": -0.29}, "over_the_lowest_form_eV": {"r²SCAN": 0.0}}, {"form": "B", "S": {"height_A": 0.9, "neighbours_A": {"Ir": [2.17, 2.19, 2.2, 2.2, 2.22]}, "next_atom_beyond_those_A": 3.08, "Voronoi_volume_A3": 12.6, "from_the_nearest_Ir_site_A": 1.85, "Bader_charge_e": -0.19}, "over_the_lowest_form_eV": {"r²SCAN": 0.26}}, {"form": "C", "S": {"height_A": 2.31, "neighbours_A": {"Ir": [2.17, 2.25, 2.27, 2.28, 2.29]}, "next_atom_beyond_those_A": 2.89, "Voronoi_volume_A3": 12.6, "from_the_nearest_Ir_site_A": 0.87, "Bader_charge_e": -0.26}, "Ir_atom_farthest_off_a_site": {"height_A": 0.75, "neighbours_A": {"S": [2.17], "Ir": [2.42, 2.45, 2.45, 2.62, 2.73, 2.81, 2.87, 2.88]}, "next_atom_beyond_those_A": 3.38, "Voronoi_volume_A3": 13.8, "from_the_nearest_Ir_site_A": 1.54}, "S_to_that_A": 2.17, "host_atoms_well_off_their_sites": 1, "over_the_lowest_form_eV": {"r²SCAN": 2.66}}], "lowest_form_over_the_lowest_state_of_S_here_eV": {"r²SCAN": 0.15, "PBEsol": 0.04, "RPBE": 0.17}, "main_hops": [{"hop": 1, "between_forms": ["A", "B"], "atoms_that_move_A": [["S", 1.51]], "S_at_the_top": {"height_A": 0.7, "neighbours_A": {"Ir": [2.14, 2.17, 2.17, 2.29]}, "next_atom_beyond_those_A": 2.58, "Voronoi_volume_A3": 12.4, "Bader_charge_e": -0.24}, "top_over_its_two_ends_eV": {"r²SCAN": [0.8, 0.54]}, "top_over_the_lowest_form_eV": {"r²SCAN": 0.8}}, {"hop": 2, "between_forms": ["A", "C"], "atoms_that_move_A": [["S", 2.31], ["Ir", 1.61]], "S_at_the_top": {"height_A": 0.66, "neighbours_A": {"Ir": [2.22, 2.22, 2.3, 2.37, 2.38]}, "next_atom_beyond_those_A": 2.67, "Voronoi_volume_A3": 14.0, "Bader_charge_e": -0.28}, "top_over_its_two_ends_eV": {"r²SCAN": [3.39, 0.74]}, "top_over_the_lowest_form_eV": {"r²SCAN": 3.39}}], "lowest_route_along_[1-10]": {"hops_in_a_repeat": 2, "repeat_A": {"[1-10]": 2.72, "[11-4]": 0.0}, "highest_hop": 1, "migration_barrier_eV": {"r²SCAN": 0.8, "PBEsol": 0.81, "RPBE": 0.71}}, "lowest_route_along_[11-4]": {"hops_in_a_repeat": 6, "repeat_A": {"[1-10]": 2.72, "[11-4]": 8.16}, "highest_hop": 2, "migration_barrier_eV": {"r²SCAN": 3.39, "PBEsol": 3.7, "RPBE": 3.13}}}], "result": {"in the perfect crystal": {"carried_in_r²SCAN_by": "S in place of Ir, with one Ir vacancy", "activation_energy_eV": {"r²SCAN": 2.72, "PBEsol": 3.02, "RPBE": 2.62}}, "along [1-10]": {"carried_in_r²SCAN_by": "S as an interstitial, or on a site beside an interstitial Ir atom", "activation_energy_eV": {"r²SCAN": 0.95, "PBEsol": 0.85, "RPBE": 0.88}}, "along [11-4]": {"carried_in_r²SCAN_by": "S in place of Ir, with one Ir vacancy", "activation_energy_eV": {"r²SCAN": 2.61, "PBEsol": 2.89, "RPBE": 2.47}}, "segregation_energy_eV_negative_if_bound": {"r²SCAN": -1.55, "PBEsol": -1.48, "RPBE": -1.37}, "easiest_top_over_the_lowest_state_in_the_perfect_crystal_eV": {"r²SCAN": -0.6, "PBEsol": -0.63, "RPBE": -0.49}, "easiest_direction_less_the_perfect_crystal_eV": {"r²SCAN": -1.76, "PBEsol": -2.17, "RPBE": -1.75}, "agreement": "The methods agree on the sign. In r²SCAN, PBEsol and RPBE the activation energy is lower along the boundary. They span 0.42 eV, or 19% of the largest.", "with_the_segregation_energy_counted": {"about": "That difference plus the segregation energy is the change in the activation energy of the flux of S, while it's dilute and in equilibrium with the perfect crystal. A strongly bound one soon fills its sites, and then gains less.", "easiest_direction_less_the_perfect_crystal_eV": {"r²SCAN": -3.32, "PBEsol": -3.65, "RPBE": -3.12}, "agreement": "The methods agree on the sign. In r²SCAN, PBEsol and RPBE that flux has a lower activation energy along the boundary. They span 0.53 eV, or 15% of the largest."}, "log10_rates": {"about": "The common logarithm of (kT/h) exp(−E/kT), per second, with that activation energy as E. The prefactor is assumed, and entropies and correlation are left out, so it may be off by a few powers of ten.", "at_100_C": {"easiest direction": {"r²SCAN": 0.1, "PBEsol": 1.4, "RPBE": 1.0, "spread": 1.3}, "perfect crystal": {"r²SCAN": -23.8, "PBEsol": -27.9, "RPBE": -22.5, "spread": 5.4}}, "at_400_C": {"easiest direction": {"r²SCAN": 6.0, "PBEsol": 6.8, "RPBE": 6.6, "spread": 0.8}, "perfect crystal": {"r²SCAN": -7.2, "PBEsol": -9.5, "RPBE": -6.5, "spread": 3.0}}}}, "structures": {"of": "S as an interstitial, or on a site beside an interstitial Ir atom, at the boundary, relaxed in r²SCAN", "cell_A": [[5.4376, 8.1564, 0.0], [-5.4376, 8.1564, 0.0], [0.0, 0.0, 24.9579]], "boundary_at_z_A": 12.48, "symbols": "Ir Ir Ir Ir Ir Ir Ir Ir Ir Ir Ir Ir Ir Ir Ir Ir Ir Ir Ir Ir Ir Ir Ir Ir Ir Ir Ir Ir Ir Ir Ir Ir Ir Ir Ir Ir Ir Ir Ir Ir Ir Ir Ir Ir Ir Ir Ir Ir Ir Ir Ir Ir Ir Ir Ir Ir Ir Ir Ir Ir Ir Ir Ir Ir Ir Ir Ir Ir Ir Ir Ir Ir Ir Ir Ir Ir Ir Ir Ir Ir Ir Ir Ir Ir Ir Ir Ir Ir Ir Ir Ir Ir Ir Ir Ir Ir Ir Ir Ir Ir Ir Ir Ir Ir Ir Ir Ir Ir Ir Ir Ir Ir Ir Ir Ir Ir Ir Ir Ir Ir Ir Ir Ir Ir Ir Ir Ir Ir Ir Ir Ir Ir Ir Ir Ir Ir Ir Ir Ir Ir Ir Ir Ir Ir Ir Ir Ir Ir Ir Ir Ir Ir S", "lowest_form_A": [[-0.68, 14.33, 0.55], [-2.04, 8.36, 1.16], [-0.68, 10.69, 1.72], [-2.04, 14.77, 23.24], [-0.68, 12.43, 23.79], [-2.04, 10.25, 24.41], [2.04, 6.18, 0.55], [0.68, 0.2, 1.16], [2.04, 2.53, 1.72], [0.68, 6.61, 23.24], [2.04, 4.28, 23.79], [0.68, 2.1, 24.41], [2.04, 14.33, 0.55], [0.68, 8.36, 1.16], [2.04, 10.69, 1.72], [0.68, 14.77, 23.24], [2.04, 12.43, 23.79], [0.68, 10.25, 24.41], [4.76, 14.33, 0.55], [3.4, 8.36, 1.16], [4.76, 10.69, 1.72], [3.4, 14.77, 23.24], [4.76, 12.43, 23.79], [3.4, 10.25, 24.41], [-2.04, 12.91, 2.39], [-0.68, 15.18, 3.04], [-2.04, 9.29, 3.66], [-0.68, 11.54, 4.29], [-2.04, 13.82, 4.96], [-0.68, 16.1, 5.58], [-2.04, 10.18, 6.22], [-0.67, 12.44, 6.84], [-2.04, 14.72, 7.48], [-0.68, 8.82, 8.16], [-2.03, 11.08, 8.76], [-0.68, 13.34, 9.38], [-2.06, 15.61, 10.05], [-0.68, 9.68, 10.75], [-2.04, 12.0, 11.26], [-0.71, 14.11, 11.96], [-2.01, 10.17, 13.05], [-0.74, 16.08, 13.72], [-2.04, 13.79, 14.24], [-0.68, 11.56, 14.91], [-2.04, 9.3, 15.56], [-0.68, 15.17, 16.21], [-2.04, 12.92, 16.82], [-0.68, 10.65, 17.48], [-2.04, 8.37, 18.11], [-0.68, 14.28, 18.75], [-2.04, 12.03, 19.37], [-0.68, 9.75, 20.0], [-2.04, 15.64, 20.67], [-0.68, 13.38, 21.3], [-2.04, 11.1, 21.91], [-0.68, 8.84, 22.56], [0.68, 4.76, 2.4], [2.04, 7.02, 3.05], [0.68, 1.14, 3.67], [2.04, 3.39, 4.29], [0.68, 5.66, 4.96], [2.04, 7.94, 5.59], [0.68, 2.03, 6.22], [2.04, 4.28, 6.86], [0.68, 6.56, 7.48], [2.04, 0.66, 8.13], [0.68, 2.94, 8.75], [2.04, 5.21, 9.4], [0.68, 7.47, 10.07], [2.08, 1.6, 10.69], [0.68, 3.92, 11.26], [2.05, 6.05, 11.94], [0.68, 2.22, 13.08], [2.03, 7.97, 13.66], [0.68, 5.64, 14.23], [2.06, 3.41, 14.92], [0.68, 1.15, 15.61], [2.04, 7.02, 16.18], [0.68, 4.77, 16.81], [2.04, 2.5, 17.48], [0.68, 0.21, 18.11], [2.04, 6.12, 18.74], [0.68, 3.87, 19.37], [2.04, 1.59, 20.0], [0.68, 7.48, 20.66], [2.04, 5.22, 21.29], [0.68, 2.95, 21.91], [2.04, 0.68, 22.57], [0.68, 12.91, 2.39], [2.04, 15.18, 3.04], [0.68, 9.29, 3.66], [2.04, 11.54, 4.29], [0.68, 13.8, 4.93], [2.04, 16.1, 5.58], [0.68, 10.18, 6.22], [2.03, 12.44, 6.84], [0.68, 14.7, 7.45], [2.04, 8.82, 8.16], [0.68, 11.07, 8.77], [2.04, 13.34, 9.38], [0.68, 15.55, 10.02], [2.04, 9.68, 10.75], [0.68, 12.0, 11.27], [2.07, 14.11, 11.96], [0.68, 10.14, 13.03], [2.1, 16.08, 13.72], [0.68, 13.78, 14.24], [2.04, 11.56, 14.91], [0.68, 9.3, 15.56], [2.04, 15.17, 16.21], [0.68, 12.92, 16.81], [2.04, 10.65, 17.48], [0.68, 8.37, 18.1], [2.04, 14.28, 18.75], [0.68, 12.03, 19.38], [2.04, 9.75, 20.0], [0.68, 15.64, 20.67], [2.04, 13.38, 21.3], [0.68, 11.1, 21.91], [2.04, 8.84, 22.56], [3.4, 12.91, 2.39], [4.76, 15.18, 3.05], [3.4, 9.29, 3.66], [4.76, 11.55, 4.29], [3.4, 13.82, 4.96], [4.76, 16.1, 5.59], [3.4, 10.18, 6.22], [4.75, 12.44, 6.85], [3.4, 14.72, 7.48], [4.76, 8.82, 8.13], [3.39, 11.08, 8.76], [4.75, 13.36, 9.4], [3.43, 15.61, 10.05], [4.72, 9.76, 10.69], [3.4, 12.0, 11.27], [4.75, 14.21, 11.94], [3.37, 10.17, 13.05], [4.76, 16.12, 13.66], [3.4, 13.79, 14.24], [4.74, 11.57, 14.92], [3.4, 9.3, 15.56], [4.76, 15.18, 16.18], [3.39, 12.92, 16.82], [4.75, 10.66, 17.48], [3.4, 8.37, 18.11], [4.76, 14.28, 18.74], [3.4, 12.03, 19.38], [4.76, 9.75, 20.0], [3.4, 15.64, 20.67], [4.76, 13.38, 21.29], [3.4, 11.1, 21.91], [4.76, 8.84, 22.56], [0.68, 0.21, 12.01]], "top_of_the_easiest_route_A": [[-0.68, 14.33, 0.55], [-2.04, 8.36, 1.16], [-0.68, 10.69, 1.72], [-2.04, 14.77, 23.24], [-0.68, 12.43, 23.79], [-2.04, 10.25, 24.41], [2.04, 6.18, 0.55], [0.68, 0.2, 1.16], [2.04, 2.53, 1.72], [0.68, 6.61, 23.24], [2.04, 4.28, 23.79], [0.68, 2.1, 24.41], [2.04, 14.33, 0.55], [0.68, 8.36, 1.16], [2.04, 10.69, 1.72], [0.68, 14.77, 23.24], [2.04, 12.43, 23.79], [0.68, 10.25, 24.41], [4.76, 14.33, 0.55], [3.4, 8.36, 1.16], [4.76, 10.69, 1.72], [3.4, 14.77, 23.24], [4.76, 12.43, 23.79], [3.4, 10.25, 24.41], [-2.04, 12.91, 2.39], [-0.68, 15.18, 3.04], [-2.03, 9.3, 3.66], [-0.67, 11.55, 4.28], [-2.03, 13.82, 4.95], [-0.67, 16.1, 5.58], [-2.03, 10.19, 6.22], [-0.67, 12.44, 6.85], [-2.03, 14.72, 7.47], [-0.66, 8.83, 8.16], [-2.03, 11.09, 8.75], [-0.67, 13.34, 9.38], [-2.06, 15.61, 10.04], [-0.68, 9.69, 10.75], [-2.06, 11.99, 11.26], [-0.71, 14.06, 12.03], [-2.04, 10.12, 13.03], [-0.75, 16.09, 13.83], [-2.07, 13.77, 14.27], [-0.69, 11.54, 14.9], [-2.05, 9.29, 15.56], [-0.69, 15.14, 16.25], [-2.05, 12.9, 16.82], [-0.69, 10.64, 17.48], [-2.04, 8.36, 18.11], [-0.69, 14.26, 18.77], [-2.05, 12.02, 19.38], [-0.69, 9.74, 20.0], [-2.05, 15.63, 20.67], [-0.68, 13.37, 21.3], [-2.04, 11.1, 21.92], [-0.68, 8.83, 22.57], [0.68, 4.76, 2.4], [2.04, 7.02, 3.05], [0.68, 1.14, 3.66], [2.04, 3.4, 4.29], [0.68, 5.67, 4.96], [2.04, 7.95, 5.59], [0.69, 2.04, 6.22], [2.05, 4.29, 6.85], [0.69, 6.57, 7.48], [2.06, 0.68, 8.13], [0.69, 2.95, 8.75], [2.06, 5.22, 9.41], [0.7, 7.47, 10.08], [2.09, 1.59, 10.68], [0.69, 3.9, 11.29], [2.04, 6.04, 11.95], [0.69, 2.04, 13.04], [2.01, 7.96, 13.68], [0.67, 5.63, 14.23], [2.02, 3.38, 14.9], [0.67, 1.14, 15.6], [2.03, 7.01, 16.19], [0.67, 4.76, 16.81], [2.03, 2.49, 17.48], [0.67, 0.2, 18.11], [2.03, 6.11, 18.74], [0.67, 3.87, 19.37], [2.03, 1.58, 20.0], [0.67, 7.47, 20.67], [2.03, 5.22, 21.29], [0.68, 2.94, 21.91], [2.04, 0.68, 22.56], [0.68, 12.91, 2.38], [2.04, 15.18, 3.04], [0.68, 9.3, 3.66], [2.04, 11.55, 4.29], [0.68, 13.81, 4.92], [2.05, 16.1, 5.58], [0.69, 10.19, 6.22], [2.03, 12.45, 6.83], [0.68, 14.7, 7.44], [2.05, 8.83, 8.16], [0.69, 11.08, 8.76], [2.05, 13.35, 9.39], [0.81, 15.58, 9.95], [2.02, 9.71, 10.74], [0.69, 12.0, 11.28], [2.05, 14.16, 11.95], [0.67, 10.13, 13.03], [2.05, 16.09, 13.7], [0.69, 13.78, 14.27], [2.03, 11.55, 14.9], [0.66, 9.29, 15.56], [2.03, 15.17, 16.2], [0.67, 12.9, 16.81], [2.02, 10.65, 17.49], [0.67, 8.36, 18.1], [2.03, 14.27, 18.74], [0.67, 12.03, 19.38], [2.03, 9.74, 20.0], [0.68, 15.63, 20.67], [2.04, 13.37, 21.3], [0.68, 11.1, 21.92], [2.04, 8.84, 22.57], [3.4, 12.91, 2.39], [4.76, 15.18, 3.05], [3.4, 9.3, 3.66], [4.76, 11.55, 4.29], [3.4, 13.82, 4.95], [4.77, 16.1, 5.59], [3.4, 10.19, 6.22], [4.76, 12.45, 6.85], [3.41, 14.72, 7.48], [4.77, 8.83, 8.11], [3.39, 11.11, 8.75], [4.77, 13.37, 9.4], [3.45, 15.62, 10.07], [4.71, 9.86, 10.66], [3.39, 12.04, 11.29], [4.76, 14.22, 11.94], [3.36, 10.18, 13.06], [4.74, 16.11, 13.66], [3.39, 13.78, 14.23], [4.75, 11.55, 14.9], [3.37, 9.3, 15.59], [4.75, 15.17, 16.18], [3.39, 12.91, 16.81], [4.75, 10.65, 17.48], [3.39, 8.36, 18.11], [4.75, 14.27, 18.73], [3.39, 12.03, 19.37], [4.75, 9.74, 20.0], [3.4, 15.63, 20.67], [4.75, 13.37, 21.29], [3.4, 11.1, 21.91], [4.76, 8.84, 22.57], [-0.13, -0.06, 11.78]]}, "run_times": ["search for forms and paths on the learned potential PET-MAD, 32 runs (107 to 153 atoms): 3 to 3,646 s each on 8 vCPUs (AMD EPYC, Intel Xeon).", "search for forms and paths on the learned potential PET-MAD, 2 runs (151 to 153 atoms): 7,603 to 8,165 s each on 16 vCPUs (AMD EPYC).", "force constants on the learned potential PET-MAD, from which DFT's optimiser starts, 21 runs (151 to 153 atoms): 42 to 281 s each on 8 vCPUs (AMD EPYC, Intel Xeon).", "r²SCAN relaxations of forms, paths and saddles in the DFT code, 27 runs (151 to 153 atoms): 17 to 150 s each on one H100.", "r²SCAN single point, with a search for lower electronic states, in the DFT code, 19 runs (108 to 153 atoms): 40 to 69 s each on one H100.", "PBEsol stresses of the perfect crystal, for its lattice, in the DFT code (1 atoms): 5 s on 16 vCPUs (AMD EPYC).", "PBEsol single point, with a search for lower electronic states, in the DFT code, 8 runs (151 to 153 atoms): 22 to 48 s each on one H100.", "RPBE stresses of the perfect crystal, for its lattice, in the DFT code (1 atoms): 5 s on 16 vCPUs (AMD EPYC).", "RPBE single point, with a search for lower electronic states, in the DFT code, 8 runs (151 to 153 atoms): 23 to 39 s each on one H100.", "r²SCAN single point, with a search for lower electronic states, in the DFT code, 2 runs (108 to 152 atoms): 49 to 52 s each on one H200.", "PBEsol single point, with a search for lower electronic states, in the DFT code (152 atoms): 20 s on one H200.", "RPBE single point, with a search for lower electronic states, in the DFT code (152 atoms): 25 s on one H200.", "r²SCAN relaxations of forms, paths and saddles in the DFT code, 10 runs (107 to 108 atoms): 375 to 4,251 s each on 8 vCPUs (AMD EPYC, Intel Xeon).", "PBEsol single point, with a search for lower electronic states, in the DFT code, 4 runs (107 to 108 atoms): 181 to 254 s each on 8 vCPUs (AMD EPYC, AMD EPYC 9755, Intel Xeon).", "RPBE single point, with a search for lower electronic states, in the DFT code, 4 runs (107 to 108 atoms): 178 to 270 s each on 8 vCPUs (AMD EPYC, AMD EPYC 9755).", "r²SCAN single point, with a search for lower electronic states, in the DFT code, 3 runs (107 atoms): 384 to 700 s each on 16 vCPUs (AMD EPYC, AMD EPYC 9755)."]}